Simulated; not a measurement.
{"formula": "La6RuCl11", "space_group": "C2/m", "property": "a calculation that gave no result", "of": {"calculation": "a fit to the energies of spin orders", "settings": {"transition": "Curie"}}, "method": {"name": "a fit to the energies of spin orders, for the crystal as relaxed in r²SCAN+rVV10", "program": "The DFT code for the ground state"}, "notes": ["The remaining notes are on the crystal's structure and ground state.", "r²SCAN+rVV10 can choose the wrong magnetic order, or give one to a crystal that really has none."], "caution": "The crystal's structure or ground state is in some doubt; see the notes after the results.", "structure": {"cell": {"a": 10.429, "b": 12.886, "c": 7.453, "beta": 95.26}, "sites": [["La", "4i", 0.1933, 0, 0.2353], ["La", "8j", 0.1405, 0.1545, 0.7687], ["Ru", "2a", 0, 0, 0], ["Cl", "2c", 0, 0, 0.5], ["Cl", "4i", 0.3124, 0, 0.6323], ["Cl", "8j", 0.1234, 0.2181, 0.3612], ["Cl", "8j", 0.1497, 0.3555, 0.9435]], "relaxed_in": "r²SCAN+rVV10", "starting_structure": "a guess, made by putting other elements into another crystal's structure, and relaxing or resizing it with learned potentials"}, "ground_state": {"method": "r²SCAN+rVV10", "program": "dft", "energy_above_hull_meV_per_atom": 0, "magnetic_order": "ferromagnetic", "kind_of_order_is_decided_in_this_method": false}, "notes_on_the_results": {"notes": ["The calculation in r²SCAN+rVV10 gave no ordering temperature. The couplings were to be fitted to the energies of collinear orders. 10 runs were made, in cells of up to 36 atoms, of which 10 are left out, for moments that changed their sizes or directions. That leaves too few to fix the couplings, so there are no values. Spins that turn over or change size with their order don't follow a Heisenberg model.", "The remaining notes are on the crystal's structure and ground state.", "The magnetic order is undecided, since a rougher run with opposed spins, which are slight within the atomic spheres, ended near or below parallel spins and wasn't followed up.", "In r²SCAN+rVV10, a gap as narrow as this crystal's is often half the real one, or less."]}, "run_times": {"this_calculation": ["r²SCAN+rVV10 single point, 10 runs (36 atoms, spin-polarised): from 15 s to 80 s (both of those: 24 k-points) on 16 vCPUs, summing to 5.7 min."]}}